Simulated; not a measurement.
{"formula": "ZnSc2(SeO3)4", "space_group": "Pc", "property": "effective masses", "method": {"name": "r²SCAN without spin–orbit coupling or phonons, as the bare bands' conductivity masses, averaged over each edge's carriers at 300 K", "program": "The DFT code and BoltzTraP2 26.3.1"}, "notes": ["A carrier's mass is the harmonic mean over directions.", "The distance to the next band is the least at one k-point, among the states within 0.1 eV of the edge.", "A density-of-states mass gives the effective density of states at 300 K, and can lie under the conductivity mass where a band isn't parabolic.", "Coordinates of k are in the reciprocal axes of the conventional cell.", "The remaining notes are on the crystal's structure and ground state.", "The gap in r²SCAN is typically 20 to 30% too narrow, by our tests."], "caution": "Some of these results are doubtful; see the notes after them.", "values": {"electron_mass_mₑ": 5.8, "electron_masses_by_direction_mₑ": {"at 17° from the normal to the ab plane": 4.0, "at 17° from a": 5.8, "along b": 10}, "electron_density_of_states_mass_mₑ": 6.8, "effective_density_of_conduction_states_at_300_K_per_cm3": 4.5e+20, "conduction_bottom_at": "near k = (0, 0.5, 0.33)", "distance_to_the_next_conduction_band_eV": 0.0, "hole_mass_mₑ": 21, "hole_masses_by_direction_mₑ": {"at 3° from c": 12, "along b": 28, "at 3° from the normal to the bc plane": 45}, "hole_density_of_states_mass_mₑ": 16, "effective_density_of_valence_states_at_300_K_per_cm3": 1.6e+21, "valence_top_at": "near k = (0.08, 0, −0.33)", "distance_to_the_next_valence_band_eV": 0.0}, "structure": {"cell": {"a": 8.426, "b": 8.253, "c": 8.334, "beta": 93.22}, "sites": [["Zn", "2a", 0.0007, 0.1003, 0.002], ["Sc", "2a", 0.1553, 0.2647, 0.4084], ["Sc", "2a", 0.6503, 0.2318, 0.9068], ["Se", "2a", 0.333, 0.0628, 0.1166], ["Se", "2a", 0.4802, 0.4457, 0.5841], ["Se", "2a", 0.7532, 0.177, 0.3171], ["Se", "2a", 0.9581, 0.3957, 0.7093], ["O", "2a", 0.0243, 0.4612, 0.3414], ["O", "2a", 0.128, 0.3111, 0.6525], ["O", "2a", 0.1736, 0.1847, 0.166], ["O", "2a", 0.2198, 0.0187, 0.4589], ["O", "2a", 0.3821, 0.3435, 0.4299], ["O", "2a", 0.444, 0.1978, 0.0252], ["O", "2a", 0.5802, 0.289, 0.6758], ["O", "2a", 0.629, 0.4671, 0.9847], ["O", "2a", 0.6419, 0.0136, 0.3429], ["O", "2a", 0.8028, 0.1578, 0.1191], ["O", "2a", 0.8955, 0.2502, 0.842], ["O", "2a", 0.9319, 0.1222, 0.4137]], "relaxed_in": "r²SCAN", "starting_structure": "a guess, made by putting other elements into another crystal's structure, and relaxing or resizing it with learned potentials"}, "ground_state": {"method": "r²SCAN", "program": "dft", "energy_above_hull_meV_per_atom": 0, "magnetic_order": "none"}, "notes_on_the_results": {"on_the_method": {"known_error": "We have no test on bands as narrow as its electrons' and holes', whose masses depend strongly on the functional, and whose real carriers often hop as small polarons."}}, "run_times": {"this_property": ["r²SCAN single point with band energies, 7 runs (38 atoms, 3×3×3 k-mesh): from 14 s (bands at 2 k-points) to 4.2 min (bands at 320 k-points) on 16 vCPUs (AMD EPYC), summing to 14 min.", "BoltzTraP2, band interpolation and Boltzmann transport (38 atoms, 13 bands, 447 irreducible k-points): 16 s on 4 vCPUs (AMD EPYC).", "Together these used 3.9 vCPU-hours."]}}